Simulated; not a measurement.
{"what": "One Ar atom of 25 eV hits amorphous SiO₂ with 1.4 free OH per nm², along the normal, as an ion from a plasma would", "aimed_at": "point 1 of an evenly scattered sequence", "series": "Other records change one of the energy, the projectile, the angle, the aim and the surface.", "method": "Born–Oppenheimer dynamics on r²SCAN forces from plane-wave PAW DFT in VASP, at a cutoff of 400 eV, with the PAW files O_GW_new, Si_GW, H_GW and Ar_GW, the Γ point, Gaussian smearing of 0.08 eV and no dipole correction. Our script moved the atoms by velocity Verlet, with a varying time step. The slab was relaxed in r²SCAN, to forces of 0.12 eV/Å, and starts at rest, with no thermal or zero-point motion. The Ar arrives as a neutral atom with 25 eV far from the surface, and stands for an ion that has been neutralised on its way in. The atoms at the slab's back are on weak springs, with friction and a mass of at least 16 daltons, so that they take up the shock as a deep solid would. Atoms over 6.8 Å to the side of the first contact have a weaker friction, which takes up what would have spread sideways, unless the projectile has touched them or they're off their sites. Spin-polarised states are tried as atoms come loose. They're also tried every 70 steps while a bond is broken. If a trial's state is lower, and the atom or group that gains the moment is loose, that gets the difference back as motion, having been pulled back by too high a state. Otherwise the difference is lost. Whatever comes clear of the slab is taken out of the cell, and its energy is corrected for the rest of its way by calculating it and the slab apart. The run ends 60 fs after the last atom had 1 eV or was on its way out, or at a limit of time or steps. It goes on for up to 510 fs after the hardest collision while a halogen, or a projectile heavier than He, is driven in and most of the energy is potential, since it may then rebound. If a bond has changed, an atom other than H is over 2 Å from its place, or the slab has gained or lost an atom, it's then relaxed with its back held, which is a sudden quench.", "surface": "The slab was cut from a glass that the learned potential PET-MAD-S 1.6 quenched from the melt, and that r²SCAN+rVV10 relaxed to zero stress. Its lower part is held, and the cut bonds there are capped with H or OH. That potential chose which silanols to condense, and annealed the top, and r²SCAN+rVV10 then chose among several forms. This is one patch of 1.5 nm² of one glass, whose sites differ from each other and from other patches'. It has strained small rings, and hollows about 5 Å deep. Its two silanols are a vicinal pair, with no hydrogen bond. One top Si is strongly flattened, and may be unusually reactive. For this impact it was repeated sideways, to 2 times the area. The cell is Si₅₈O₁₁₆H₁₆, over 290 Å², and 10.0 Å thick. Here only 38 atoms count as its back, and the rest are free.", "known_errors": "This is one trajectory, and no yield or mean. The first collision changes smoothly with the aim and the energy, but what leaves and what damage stays can change wholly with a shift of a few tenths of an Å, as a real surface's vibrations would bring. The surface is undamaged, where one under a plasma is soon disordered. The electrons stay in their ground state, so an ion's neutralisation energy and any heating of the electrons are left out. Along the part of its path that lies no more than 1 Å outside the slab, Lindhard and Scharff's formula puts the projectile's loss to them at 0.9 eV (4% of its energy), which is only a rough guide for so slow an atom, and ignores the slab's gap, which should lessen it. The usual cells' sizes and frictions were tested with the learned potential NEP89 and a ZBL repulsion, on 780 impacts of Ar at 25 to 75 eV on 13 surfaces, against cells of about 800 to 1,500 atoms, which for the amorphous ones were wider but no deeper. The projectile's fate was the same in 97%, and the energy that it kept differed by a mean 0.4% of the impact's. Where either cell lost an atom off its top, both lost as many in about 70%. The counts of broken bonds differed by 28% of their mean. This sort of impact hasn't been checked against measurements.", "doubts": ["Some of these results are doubtful; see the notes after them."], "depths": "Depths count down from the host's top, which is the highest atom of its own elements in the slab at rest, outside any loose molecule, and are negative above that. Bonds are judged by distance.", "first_atoms_near_the_line_of_flight_in_r²SCAN": [{"atom": "O", "depth_Å": 0.64, "off_the_line_by_Å": 0.34, "bonded_to": "2 Si", "its_shortest_bond_Å": 1.64, "Bader_charge_e": -1.59}, {"atom": "Si", "depth_Å": 1.21, "off_the_line_by_Å": 1.46, "bonded_to": "4 O", "its_shortest_bond_Å": 1.63, "Bader_charge_e": 3.21}, {"atom": "Si", "depth_Å": 1.16, "off_the_line_by_Å": 1.74, "bonded_to": "4 O", "its_shortest_bond_Å": 1.62, "Bader_charge_e": 3.22}, {"atom": "O", "depth_Å": 2.79, "off_the_line_by_Å": 1.17, "bonded_to": "2 Si", "its_shortest_bond_Å": 1.6, "Bader_charge_e": -1.62}], "outcome_in_r²SCAN": "The Ar is reflected, and keeps 0.64 eV (2.6% of its energy). Nothing else leaves within 390 fs. No bond is left broken or new.", "the_trajectory_in_r²SCAN": {"fs": 390, "steps": 265, "the_projectile's_greatest_depth_Å": 2.43, "its_closest_approaches_Å": {"H": 2.76, "O": 1.66, "Si": 2.01}, "what_came_clear": [{"what": "Ar", "through": "the top", "clear_after_fs": 330, "kinetic_energy_far_away_eV": 0.64, "degrees_from_the_normal": 32, "turned_by_degrees": 148, "cost_of_the_rest_of_its_way_when_taken_out_eV": 0.05}], "greatest_kinetic_energy_of_one_of_the_slab's_atoms_eV": {"O": {"in_the_trajectory": 11.8, "from_a_head-on_collision_of_two_free_atoms": 20.42}, "Si": {"in_the_trajectory": 1.39, "from_a_head-on_collision_of_two_free_atoms": 24.24}, "H": {"in_the_trajectory": 0.22, "from_a_head-on_collision_of_two_free_atoms": 2.4}}, "where_the_energy_is_at_the_end_eV": {"the_motion_of_all_that_left": 0.64, "the_motion_of_all_that_stayed": 5.95, "potential_energy": 7.28, "taken_up_by_friction": 11.91, "lost_by_the_total's_error": -0.76}, "some_steps": {"columns": ["fs", "the projectile's depth, Å", "its kinetic energy, eV", "its nearest atom, Å", "the slab's kinetic energy, eV", "the potential energy, eV"], "rows": [[1.2, -2.67, 25.01, "O 3.33", 0.0, -0.02], [7.1, -2.02, 24.83, "O 2.69", 0.0, 0.16], [13.1, -1.38, 22.91, "O 2.07", 0.09, 1.96], [19.8, -0.74, 13.08, "O 1.66", 3.45, 8.48], [21.3, -0.63, 10.43, "O 1.67", 5.62, 8.94], [32.0, -0.11, 3.59, "Si 2.05", 11.48, 9.89], [49.4, 0.37, 2.65, "Si 2.18", 8.01, 14.3], [67.4, 0.74, 2.69, "O 2.49", 8.3, 13.9], [100.4, 1.38, 3.17, "Si 2.67", 8.44, 12.75], [148.4, 2.23, 2.46, "O 2.32", 11.4, 9.14], [262.4, 1.63, 0.58, "O 2.99", 9.15, 9.02], [329.9, 0.58, 0.69, "O 3.74", 7.92, 7.58], [370.4, null, null, null, 7.21, 6.71]]}}, "the_hardest_collision": {"about": "The step with the greatest force on the projectile, before anything had left. Its potential energy counts from the slab at rest and the projectile far away, and is a single point in each method on r²SCAN's structures.", "fs": 21.3, "depth_Å": -0.63, "nearest_atom": "O", "distance_Å": 1.67, "r²SCAN_force_eV_per_Å": 25.3, "the_projectile's_kinetic_energy_eV": 10.43, "potential_energy_eV": {"r²SCAN": 8.94, "r²SCAN+rVV10": 8.83, "PBEsol": 8.46, "RPBE": 9.35}, "the_methods'_spread": "0.89 eV, which is 4% of the impact's energy"}, "starting_structure": {"about": "36 atoms at and beneath the first contact, relaxed in r²SCAN. All places are in Cartesian Å, with x and y from the aim, and z from the host's top. The line of flight crosses x = y = 0 at z = 2.08.", "cell": [[11.864, 12.041, 0.0], [-12.232, 12.041, 0.0], [0.0, 0.0, 24.0]], "r²SCAN_gap_on_these_k-points_eV": 5.86, "atoms": ["H 4.17 0.26 0.15", "O 4.64 1.09 0.00", "O -0.26 2.53 -0.36", "H -0.20 3.49 -0.50", "O 4.70 3.59 -0.55", "O 0.34 0.05 -0.64", "O 1.33 -2.35 -0.69", "O 2.31 2.00 -0.81", "Si 3.93 2.18 -0.97", "O -1.27 -2.51 -0.99", "O -2.42 -5.01 -1.08", "Si 0.76 1.56 -1.16", "Si 0.03 -1.46 -1.21", "O 2.95 -4.78 -1.60", "O 0.35 -4.40 -1.65", "Si 1.81 -3.58 -1.69", "Si -1.27 -4.01 -1.71", "O 4.24 1.94 -2.58", "O 2.66 -2.59 -2.70", "O -0.20 -1.15 -2.79", "O 0.59 1.72 -2.79", "O -1.62 -4.15 -3.35", "O -1.20 3.53 -3.41", "Si 0.19 2.83 -3.90", "Si -2.58 4.18 -3.97", "O 1.39 3.92 -3.98", "Si 2.94 -1.91 -4.14", "O 4.29 -1.02 -4.16", "O 0.57 -3.23 -4.20", "Si 0.23 -1.64 -4.25", "Si -0.39 -4.51 -4.36", "O -3.61 2.99 -4.38", "O 1.67 -0.95 -4.55", "O -0.95 -1.48 -5.32", "O -0.01 2.28 -5.41", "O -3.10 -0.32 -6.02"]}, "notes_on_the_results": {"doubts": ["The total energy rose by up to 0.76 eV (3% of the impact's energy)."]}, "run_times": ["r²SCAN relaxation in VASP, 2 runs (190 atoms): 3,736 to 6,048 s each on 32 vCPUs (Intel Xeon).", "single points of a free atom or molecule in VASP, in several spin states (r²SCAN) (1 atoms): 32 s on 16 vCPUs (AMD EPYC).", "a leg of a r²SCAN trajectory in VASP, 5 runs (191 atoms): 2,948 to 7,437 s each on 32 vCPUs (AMD EPYC, Intel Xeon).", "single points in VASP (r²SCAN, r²SCAN+rVV10, PBEsol, RPBE), 2 runs (190 to 191 atoms): 541 to 674 s each on 32 vCPUs (AMD EPYC).", "single points of a free atom or molecule in VASP, in several spin states (r²SCAN, r²SCAN+rVV10, PBEsol, RPBE) (1 atoms): 54 s on 16 vCPUs (AMD EPYC).", "r²SCAN single point in VASP, with Bader's charges by critic2 (190 atoms): 335 s on 32 vCPUs (AMD EPYC)."]}